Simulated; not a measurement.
{"formula": "Ra(OH)Cl", "space_group": "Pnma", "property": "orbital make-up of the electronic states", "method": {"name": "r²SCAN, with Löwdin's projections of the states", "program": "our DFT code", "known_error": "In our tests on 61 crystals, our DFT code and VASP agreed within 0.05 eV on a centre and 1 point on a share nine times in ten, but another choice of orbitals often changes a share by 10 to 60% of itself, and typically moves a centre by 0.1 eV, or by 0.3 for an early metal's d and 0.7 for a metal's p."}, "notes": ["Our DFT code projects the states on free atoms' orbitals, made orthogonal by Löwdin's method, and our own script averages over energy, so counts and shares are approximate.", "A shell's centre is the mean energy of the middle 80% of its filled states, over all its element's atoms, and its marks are the means around their 10% and 90% points. Its count includes its share of the bonds, so a formally empty shell has one too.", "What a shell has below the lowest energy that is counted, as in the 2s bands of N, O and F, is left out, so its count can be short.", "Energies are from the valence-band top, and states are counted down to −12 eV. A shell may have gaps between its marks, so its centre is a mean and needn't be a level. Weight in a distant band can pull a mark far out, and the centre too.", "The shares of the highest filled and the lowest empty state are means over any states that are degenerate with them. Those within 0.3 eV can differ, since a flatter band nearby can outweigh that state.", "The empty d shell of Ra is projected on for the shares, and not for the counts.", "The d shell of Ra is wide enough to take in part of the neighbours' states, so its weight in the filled states can be too high.", "The values leave out spin–orbit coupling.", "The remaining notes are on the crystal's structure and ground state.", "Nearly all the compounds of Ra from which the hull is built are copies of like elements' compounds, so a missing competing phase is likelier than usual.", "The gap in r²SCAN is typically 20 to 30% too narrow, by our tests."], "caution": "Some of these results are doubtful; see the notes after them.", "values": {"filled_shells": {"O 2p": {"electrons_per_atom": 5.3, "centre_eV": -1.36, "lower_mark_eV": -4.7, "upper_mark_eV": -0.2}, "H 1s": {"electrons_per_atom": 0.3, "centre_eV": -4.25, "lower_mark_eV": -5.6, "upper_mark_eV": -4.0}, "Cl 3p": {"electrons_per_atom": 5.8, "centre_eV": -1.35, "lower_mark_eV": -2.0, "upper_mark_eV": -0.6}}, "shares_within_0.3_eV_of_the_valence_band_top_percent": {"O 2p": 78, "Cl 3p": 15, "Ra 6d": 4, "the rest": 4}, "shares_within_0.3_eV_of_the_conduction_band_bottom_percent": {"Ra 6d": 5, "H 1s": 4, "Cl 3p": 2, "O 2p": 1, "the rest": 87}, "shares_of_the_highest_filled_state_percent": {"O 2p": 90, "Cl 3p": 3, "Ra 6d": 1, "the rest": 6}, "shares_of_the_lowest_empty_state_percent": {"H 1s": 4, "Ra 6d": 4, "O 2p": 1, "the rest": 91}}, "structure": {"cell": {"a": 7.59, "b": 4.937, "c": 8.361}, "sites": [["Ra", "4c", 0.1886, 0.25, 0.1068], ["O", "4c", 0.3321, 0.25, 0.4254], ["H", "4c", 0.212, 0.25, 0.4641], ["Cl", "4c", 0.4985, 0.25, 0.8266]], "relaxed_in": "r²SCAN", "starting_structure": "a guess, made by putting other elements into another crystal's structure, with its cell estimated from like compounds, by learned potentials and a fit to DFT's volumes"}, "ground_state": {"method": "r²SCAN", "program": "our DFT code", "energy_above_hull_meV_per_atom": 0, "magnetic_order": "none"}, "notes_on_the_results": {"notes": ["The rest of the states lies in shells that aren't named, such as most elements' outer s, or in no orbital, as between the atoms. At the conduction-band bottom it is so large that the named shells are a poor description. Most metals' empty p shells aren't projected on, so their neighbours' counts and shares take in part of that weight."]}, "run_times": {"this_property": ["Our DFT code, r²SCAN single point with density of states, 2 runs (16 atoms, 60 k-points, 616-point k-mesh for the density of states): 25 to 62 s each on 16 vCPUs (Intel Xeon).", "Of these, the runs added for the analysis of the shells (methods run: r²SCAN) used 17 vCPU-minutes.", "Of these, the runs added for the analysis of the band edges (methods run: r²SCAN) used 6.7 vCPU-minutes.", "A calculation may also rest on runs that weren't added for it."]}}